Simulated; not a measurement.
{"series": "Ordered monolayers: R = benzyl; bare TiN(100); 3.74 molecules per nm²", "what_changes": "the head", "about": "These values are gathered from the members' own records, and the series may have further members that aren't given here. A pair of members is compared in the methods that have both. The methods disagree on it if two put it in opposite orders, each by more than any stated margin, and it's otherwise too close to tell if one is within that margin. Signs are counted likewise. A percentage is null where the mean size is within the margin. Agreement between methods doesn't show that they're right.", "quantities": [{"quantity": "the energy of the equation, per molecule, in eV", "methods_and_checks": ["Plane-wave PAW DFT in VASP 6.6.1, at 0 K with no vibrations. rev-vdW-DF2 relaxed the structures, and r²SCAN+rVV10, optB88-vdW and BEEF-vdW are single points on those. These calculations missed our marks against measured monolayers, as their changes of work function are off by 69 to 87%, mostly too negative, and their energies are unchecked. A second, harder search of 55 random layers found a packing over 0.1 eV lower for 3 of them, by up to 0.3 eV (16%). It moved their changes of work function, which depend strongly on the packing, by about 0.14 eV (12%) on average, and by up to 1.6 eV."], "members": [{"member": "R–COOH → RCOO* + ½ H₂", "rev-vdW-DF2": -2.62, "r²SCAN+rVV10": -2.91, "optB88-vdW": -2.95, "BEEF-vdW": -2.33}, {"member": "R–PO(OH)₂ → RPO₃H* + ½ H₂", "rev-vdW-DF2": -3.46, "r²SCAN+rVV10": -3.82, "optB88-vdW": -3.82, "BEEF-vdW": -2.93}, {"member": "R–SH → RS* + ½ H₂", "rev-vdW-DF2": -1.56, "r²SCAN+rVV10": -1.74, "optB88-vdW": -1.8, "BEEF-vdW": -1.17}], "agreement": {"margin": 0.1, "all methods": {"on_each_member's_sign": {"agree": 3, "disagree": 0}, "on_each_pair's_order": {"agree": 3, "disagree": 0}}, "r²SCAN+rVV10 against rev-vdW-DF2": {"on_each_member's_sign": {"agree": 3, "disagree": 0}, "on_each_pair's_order": {"agree": 3, "disagree": 0}, "mean_difference": -0.277, "mean_absolute_difference_as_percent_of_the_mean_size": 10.9, "mean_absolute_difference_in_changes_between_members_as_percent_of_their_mean_size": 9.5}, "optB88-vdW against rev-vdW-DF2": {"on_each_member's_sign": {"agree": 3, "disagree": 0}, "on_each_pair's_order": {"agree": 3, "disagree": 0}, "mean_difference": -0.31, "mean_absolute_difference_as_percent_of_the_mean_size": 12.2, "mean_absolute_difference_in_changes_between_members_as_percent_of_their_mean_size": 6.3}, "BEEF-vdW against rev-vdW-DF2": {"on_each_member's_sign": {"agree": 3, "disagree": 0}, "on_each_pair's_order": {"agree": 3, "disagree": 0}, "mean_difference": 0.403, "mean_absolute_difference_as_percent_of_the_mean_size": 15.8, "mean_absolute_difference_in_changes_between_members_as_percent_of_their_mean_size": 12.6}}}, {"quantity": "the change of work function, in eV", "methods_and_checks": ["Plane-wave PAW DFT in VASP 6.6.1, at 0 K with no vibrations. rev-vdW-DF2 relaxed the structures, and r²SCAN+rVV10, optB88-vdW and BEEF-vdW are single points on those. These calculations missed our marks against measured monolayers, as their changes of work function are off by 69 to 87%, mostly too negative, and their energies are unchecked. A second, harder search of 55 random layers found a packing over 0.1 eV lower for 3 of them, by up to 0.3 eV (16%). It moved their changes of work function, which depend strongly on the packing, by about 0.14 eV (12%) on average, and by up to 1.6 eV."], "members": [{"member": "R–COOH → RCOO* + ½ H₂", "rev-vdW-DF2": 0.4, "r²SCAN+rVV10": 0.52, "optB88-vdW": 0.43, "BEEF-vdW": 0.52}, {"member": "R–PO(OH)₂ → RPO₃H* + ½ H₂", "rev-vdW-DF2": 0.53, "r²SCAN+rVV10": 0.68, "optB88-vdW": 0.57, "BEEF-vdW": 0.66}, {"member": "R–SH → RS* + ½ H₂", "rev-vdW-DF2": 0.89, "r²SCAN+rVV10": 1.08, "optB88-vdW": 0.93, "BEEF-vdW": 1.03}], "agreement": {"margin": 0.3, "all methods": {"on_each_member's_sign": {"agree": 3, "disagree": 0}, "on_each_pair's_order": {"agree": 2, "disagree": 0, "too_close_to_tell": 1}}, "r²SCAN+rVV10 against rev-vdW-DF2": {"on_each_member's_sign": {"agree": 3, "disagree": 0}, "on_each_pair's_order": {"agree": 2, "disagree": 0, "too_close_to_tell": 1}, "mean_difference": 0.153, "mean_absolute_difference_as_percent_of_the_mean_size": 25.3, "mean_absolute_difference_in_changes_between_members_as_percent_of_their_mean_size": 14.3}, "optB88-vdW against rev-vdW-DF2": {"on_each_member's_sign": {"agree": 3, "disagree": 0}, "on_each_pair's_order": {"agree": 2, "disagree": 0, "too_close_to_tell": 1}, "mean_difference": 0.0367, "mean_absolute_difference_as_percent_of_the_mean_size": 6.0, "mean_absolute_difference_in_changes_between_members_as_percent_of_their_mean_size": 2.0}, "BEEF-vdW against rev-vdW-DF2": {"on_each_member's_sign": {"agree": 3, "disagree": 0}, "on_each_pair's_order": {"agree": 2, "disagree": 0, "too_close_to_tell": 1}, "mean_difference": 0.13, "mean_absolute_difference_as_percent_of_the_mean_size": 21.4, "mean_absolute_difference_in_changes_between_members_as_percent_of_their_mean_size": 4.1}}}]}